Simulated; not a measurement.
{"reaction": "MoOCl3 + SiH2Cl2 → Mo(SiH2ClO)Cl4", "what": "Addition in the gas: the Si–Cl bond of SiH2Cl2 adds across Mo=O, with Cl going to Mo.", "about": "One reaction of two uncharged molecules in the gas. The first is a precursor for atomic layer or chemical vapour deposition, a fragment of one or the product of its earlier exchanges, and the other a co-reactant, etchant, by-product or radical that it may meet. Such reactions run where doses overlap, and are only analogues of those on a surface. The reaction was listed by rule, so the same pair may react faster in another way, and its molecules may never have been made. Each is taken as a monomer, though some, such as BH3 and many of Al's, dimerise. Formulas show which atoms are joined, and no multiple bonds.", "method": {"program": "PySCF 2.15.1, in Gaussian basis sets with density fitting. Elements beyond Kr have scalar-relativistic core potentials, and lighter ones no relativity.", "search": "The learned potential OrbMol-v2 searched each molecule's shapes, conformers and spins. It sought the path from random guesses with the bonds half made, and by drawing the free molecules together, and followed each saddle down on both sides. Isomers of one complex are taken to interconvert freely.", "structures": "The lowest few forms of each molecule and the lowest path's saddles were relaxed in ωB97X-D3(BJ), in def2-TZVP with def2-SVP on C and H. So were that path's intermediates, and the reactants' complex and the deepest one where the potential binds them by over 34 kJ/mol, in one whole spin. That functional also gave the harmonic vibrations (by finite differences), the dipoles, the Mayer bond orders and the Hirshfeld charges, whose free atoms are spherical, spin-restricted Hartree–Fock ones.", "energies": "Single points on those structures in def2-TZVPD, with no counterpoise correction. ωB97M-V is the main method, and each molecule has the spin that is lowest in it. Open shells are unrestricted, and so is a singlet saddle, pair's complex or molecule with a partly filled d shell, where ωB97X-D3(BJ) finds that lower. Those states were tested for stability only in that functional, from which the others start. The d⁰ molecules of Cr, Ru and Os were tested too, unless a doubt says otherwise, but are taken as open shells only where all four functionals prefer that by 8 kJ/mol or more, since exact exchange favours it. Other singlet molecules are restricted and untested. r²SCAN has no exact exchange, and usually puts barriers too low. Spin–orbit coupling is left out, but for the levels of free O, OH and halogen atoms, which are from separate first-order PBE0 runs in our DFT code.", "CCSD(T)": "On restricted Hartree–Fock orbitals with a frozen core, in def2-TZVPP, plus MP2's change on going to def2-QZVPP. It isn't extrapolated to a complete basis. Transition metals' outer s and p shells, and the d shells of Ga to Br and In to I, are correlated in these valence bases with no counterpoise correction, which overbinds their saddles and complexes (by up to 26 kJ/mol, or 39%, in a few tests in MP2).", "thermal_terms": "Ideal gases at 1 bar, of rigid rotors with unscaled harmonic vibrations, each in one conformer. The entropy of modes under about 100 cm⁻¹ is damped by Grimme's formula. All the methods share these terms.", "rates": "Transition-state theory from the free reactants over each saddle, with Eckart's tunnelling. That is in series with their meeting, as hard spheres 5 Å across, and with the products' parting, by detailed balance with such a meeting (or for a single product, with its falling apart at kT/h). They're forward rates, in the limit of high pressure, with any complex in a steady state. An error of 10 kJ/mol changes one eightfold at 300 °C. The shared entropies' error can be tenfold too, and isn't in the spread."}, "known_errors": ["Against measurements on small molecules, ωB97M-V missed three of our five marks. Its reaction enthalpies are off by 7 kJ/mol on average (8%) in 27 cases with no transition metal, which passed, and by 20 (24%) in 14 with one, which missed. Its 16 rates of abstraction are off threefold on average, which passed. Its 12 other rates are off twentyfold, and their changes between like cases by 106%, which missed. The worst are its only two of transition metals: Ti(NMe2)4 with NH3 is ten million times too slow, for no known reason, and Fe(CO)4 with H2, which changes spin, 20,000 times too fast. Its 20 activation energies are off by 7 kJ/mol (42%), which missed. In that order CCSD(T), which lacks that Ti case, is off by 6%, 16%, elevenfold, eightfold and 21%. Four more cases have no calculated rate. Nearly all the rates are of silanes and germanes, and none is of Mo, W, Ru, Rh or Ir, nor of an exchange between centres, a silylation, an addition to an oxo or a transfer of O.", "In 47 random cases with a rate, most of them small, a separate search from other random starts gave one over ten times higher in 1 (2%), by 300,000 times, and over ten times lower in 2.", "DFT refines only the potential's lowest saddle for a stage, unless that fails. "], "molecules": {"MoOCl3": {"spin": "doublet", "charges_e": ["Mo +0.76"], "dipole_D": 0.93, "symmetry_number": 1}, "SiH2Cl2": {"spin": "singlet", "reacting_bonds": ["Si–Cl 2.04 Å, order 1.18"], "charges_e": ["Si +0.35"], "dipole_D": 1.23, "symmetry_number": 2}, "Mo(SiH2ClO)Cl4": {"spin": "doublet", "reacting_bonds": ["Mo–Cl 2.24 Å, order 1.13", "Si–O 1.68 Å, order 0.93"], "charges_e": ["Mo +0.74", "Si +0.43"], "dipole_D": 3.39, "symmetry_number": 1}}, "the_parted_bond_in_the_product": "Si–Cl 4.90 Å, order 0.00", "reaction_enthalpy_at_298_K_kJ_mol": {"ωB97M-V": -15.6, "PW6B95-D3(BJ)": -27.6, "PBE0-D3(BJ)": -24.8, "r²SCAN-D4": -28.8, "CCSD(T)": -8.8, "range": "20.0 kJ/mol, 95% of their mean size", "signs": "agree"}, "of_which_zero_point_kJ_mol": 5.4, "reaction_entropy_at_298_K_J_mol_K": -180.6, "ωB97M-V_reaction_free_energy_at_1_bar_kJ_mol": {"100 °C": 52.6, "200 °C": 71.6, "300 °C": 90.5, "400 °C": 109.3}, "paths": [{"whole_spin": "doublet", "tries": 192, "path": "The lowest found. A lower one may exist.", "stages": [{"saddle_between": "the reactants' complex and the product, by descents in DFT", "imaginary_mode_cm-1": "167i", "enthalpy_over_the_free_reactants_at_298_K_kJ_mol": {"ωB97M-V": 57.8, "PW6B95-D3(BJ)": 46.0, "PBE0-D3(BJ)": 47.5, "r²SCAN-D4": 45.7, "CCSD(T)": 63.8, "range": "18.1 kJ/mol, 35% of their mean size", "signs": "agree"}, "of_which_zero_point_kJ_mol": 4.1, "entropy_at_298_K_J_mol_K": -190.3, "parting": ["Si–Cl 2.33 Å, order 0.64"], "forming": ["Mo–Cl 2.51 Å, order 0.56", "Si–O 1.91 Å, order 0.57"], "charge_on_the_first_reactants_atoms_e": 0.03, "spin_on_them": 0.98, "structure_Å": "Mo 0.00 0.00 0.00; Cl 0.53 -0.12 2.16; Cl -0.58 -2.17 -0.15; Cl -2.05 0.74 -0.48; O 1.22 0.08 -1.20; Cl 0.76 2.39 0.06; Si 2.14 1.68 -1.68; H 2.89 2.92 -1.37; H 1.29 1.87 -2.86; Cl 3.79 0.49 -2.04"}]}], "rates": {"°C": [100, 200, 300, 400], "log10_rate_constant_cm3_per_molecule_and_s": {"ωB97M-V": [-24.5, -22.6, -21.4, -20.5], "PW6B95-D3(BJ)": [-22.8, -21.3, -20.3, -19.6], "PBE0-D3(BJ)": [-23.0, -21.5, -20.5, -19.7], "r²SCAN-D4": [-22.8, -21.3, -20.3, -19.6], "CCSD(T)": [-25.3, -23.3, -21.9, -21.0], "range": [2.5, 2.0, 1.6, 1.4]}, "ωB97M-V_log10_chance_per_collision": [-14.9, -13.1, -11.9, -11.1], "ωB97M-V_limited_at_300_°C_by": "a saddle", "ωB97M-V_tunnelling_factor_at_the_highest_saddle": [1.0, 1.0, 1.0, 1.0]}, "doubts": ["A single product has to lose its energy in collisions, so at a reactor's low pressure the rate can be far lower, or the product may fall apart in another way."], "run_times": ["search over shapes, conformers and spins, with the learned potential OrbMol-v2, 3 runs (5 to 10 atoms): 13 to 45 s each on 4 vCPUs (AMD EPYC, Intel Xeon).", "ωB97X-D3(BJ) relaxations and vibrations, and single points in four functionals, in PySCF, 2 runs (5 to 10 atoms): 859 to 3,011 s each on 16 vCPUs (AMD EPYC).", "ωB97X-D3(BJ) relaxations and vibrations, and single points in four functionals, in PySCF (5 atoms): 66 s on 4 vCPUs (AMD EPYC).", "search for a reaction's path, with the learned potential OrbMol-v2, 2 runs (10 atoms): 166 to 378 s each on 16 vCPUs (AMD EPYC).", "ωB97X-D3(BJ) saddle search and vibrations, and single points in four functionals, in PySCF (10 atoms): 3,143 s on 16 vCPUs (AMD EPYC).", "CCSD(T) in a triple-zeta basis, and MP2 in that and a quadruple-zeta one, in PySCF, 2 runs (10 atoms): 14,680 to 15,828 s each on 32 vCPUs (AMD EPYC).", "CCSD(T) in a triple-zeta basis, and MP2 in that and a quadruple-zeta one, in PySCF (5 atoms): 1,049 s on 16 vCPUs (AMD EPYC).", "CCSD(T) in a triple-zeta basis, and MP2 in that and a quadruple-zeta one, in PySCF (5 atoms): 63 s on 4 vCPUs (AMD EPYC)."]}